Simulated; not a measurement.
{"property": "how strain changes a point defect's energies", "host": "zinc-blende BN", "formula": "BN", "defect": "vanadium on a site of B", "symbol": "V_B", "method": "Plane-wave PAW DFT, in a supercell of 256 sites with one k-point away from Γ, Gaussian smearing of 0.01 eV and no symmetry, at 0 K and without vibrations, dispersion or spin–orbit coupling. Each charge starts from its own lowest site, structure and spin, which a search of many sites, rebonded shapes and random moves had found in r²SCAN and HSE06, without strain. HSE06 relaxed the atoms to 0.005 eV/Å without strain, and to 0.01 at each strain of the series. DD-r²SCAN and r²SCAN each moved the atoms again, without strain. Each method has its own lattice and elastic constants, and its cutoff's middle is 510 eV in HSE06, 570 eV in DD-r²SCAN and 570 eV in r²SCAN. DD-r²SCAN is a dielectric-dependent global hybrid on r²SCAN, whose 22.4% of exact exchange is the inverse of r²SCAN's optical permittivity. G₀W₀ gives only the slope of the host's gap, on r²SCAN's orbitals and lattice and among 6×6×6 k-points. Each relaxed cell was searched for lower electronic states, with an open shell's net spin held. A strained one starts from the unstrained structure and magnetic order, so another form may come lower under strain. Dipoles come from the stress less the perfect supercell's, averaged over the defect's own symmetry. Charged formation energies have Kumagai and Oba's correction, with r²SCAN's static permittivity and its slope in the strain. Their dipoles take the band edge's own slope, in place of the program's estimated offset.", "known_error": "Against measurements, and as a share of their mean size, HSE06 missed the volumes of 12 dopants in Si, Ge, GaAs and diamond by 20% on average, the pressure shifts of 16 levels in Si, Ge, GaAs and InP by 19%, and the traceless dipoles of 6 defects in Si and diamond by 26%, with every clear sign right. Most of those levels' shifts are largely the band's own. No other host was checked, and so no oxide or nitride.", "definitions": "Strain and stress are positive in tension. The conventional cell's a lies along x and its b in the plane of x and y, and tensors are listed as xx, yy, zz, yz, xz and xy. The elastic dipole is minus the formation energy's slope in the strain, with the atoms' chemical potentials fixed. The relaxation volume is that energy's slope in the pressure, where 1 Å³ is 6.24 meV/GPa. It's the crystal's change of volume at a fixed number of sites. An atom's listed neighbours are only its nearest, and may leave out bonds that are over about a tenth longer. A charged defect's values depend on where its electrons go, and have the Fermi level tied to the valence band's top unless they name the conduction band. Where a strain splits either edge, dipoles and slopes take its mean, while the series takes the highest valence state and the lowest conduction one. Under biaxial strain the crystal is a film on the named plane with a free face, and under uniaxial stress a bar along the named direction with free sides, both by linear elasticity. Slopes are for the printed orientation under each equivalent plane or direction. The series takes at each sign the one that lowers the energy most, as if the defect could turn. Each charge is oriented and turned by itself, so the difference of two charges' printed slopes needn't be a level's.", "notes": ["By the search it can also take the charge +2, at which it wasn't strained.", "At a uniaxial strain of +1% in HSE06, the charge -1 may have changed its form, as its energy is 19 meV lower than the stresses account for."], "host_crystal": {"space_group": "F-43m", "a_b_c_Å": {"HSE06": [3.596, 3.596, 3.596], "DD-r²SCAN": [3.592, 3.592, 3.592], "r²SCAN": [3.61, 3.61, 3.61]}, "volume_per_atom_Å3": {"HSE06": 5.81, "DD-r²SCAN": 5.79, "r²SCAN": 5.88}, "bulk_modulus_GPa": {"HSE06": 404, "DD-r²SCAN": 411, "r²SCAN": 390}, "elastic_constants_in_HSE06_GPa": {"C11": 841, "C12": 186, "C44": 482}, "band_gap_eV": {"HSE06": 5.8, "DD-r²SCAN": 6.7, "r²SCAN": 5.0}, "gap_under_pressure_meV_per_GPa": {"HSE06": 3.3, "DD-r²SCAN": 3.8, "r²SCAN": 3.3, "G₀W₀": 5.0}, "dipole_to_add_per_unit_charge_for_the_conduction_band_in_HSE06_eV": [1.3, 1.3, 1.3, 0.0, 0.0, 0.0]}, "states": [{"charge": 1, "net_spin_μB": 1, "structure_in_HSE06": {"point_group_within_0.04_Å": "-42m", "in_words": "One V has 4 N at 1.78 Å, and lies on a site of B, which in the perfect crystal has 4 neighbours at a mean 1.56 Å. The largest moments, in μB, are 0.88 on V.", "nearest_atoms_Å": ["V 0.00 0.00 0.00", "N -1.02 -1.02 -1.04", "N 1.02 1.02 -1.04", "N 1.02 -1.02 1.04", "N -1.02 1.02 1.04"]}, "Bader_charges_and_volumes_in_HSE06": "V +1.89 e and 6.8 Å³; the perfect host's B +2.24 e and 1.5 Å³; the perfect host's N -2.24 e and 10.1 Å³", "elastic_dipole_eV": {"HSE06": [24.2, 24.2, 28.4, 0.0, 0.0, 0.0], "DD-r²SCAN": [24.6, 24.6, 29.0, 0.0, 0.0, 0.0], "r²SCAN": [23.8, 23.8, 28.2, 0.0, 0.0, 0.0]}, "relaxation_volume_Å3": {"HSE06": 10.2, "DD-r²SCAN": 10.2, "r²SCAN": 10.4}, "relaxation_volume_with_the_Fermi_level_at_the_conduction_band_Å3": {"HSE06": 10.7, "DD-r²SCAN": 10.8, "r²SCAN": 10.9}, "slopes_of_the_formation_energy": {"meV_per_%_of_biaxial_strain": {"(0 0 1)": {"HSE06": -359, "DD-r²SCAN": -367, "r²SCAN": -356}, "(0 1 0), (1 0 0)": {"HSE06": -420, "DD-r²SCAN": -430, "r²SCAN": -419}}, "meV_per_%_of_strain_under_uniaxial_stress": {"[1 1 0], [1 -1 0]": {"HSE06": -181, "DD-r²SCAN": -185, "r²SCAN": -179}, "[1 0 -1], [0 1 1], [0 1 -1], [1 0 1]": {"HSE06": -212, "DD-r²SCAN": -217, "r²SCAN": -211}}}}, {"charge": 0, "net_spin_μB": 2, "structure_in_HSE06": {"point_group_within_0.04_Å": "-43m", "in_words": "One V has 4 N at 1.82 Å, and lies on a site of B, which in the perfect crystal has 4 neighbours at a mean 1.56 Å. The largest moments, in μB, are 1.68 on V.", "nearest_atoms_Å": ["V 0.00 0.00 0.00", "N -1.05 -1.05 -1.05", "N 1.05 1.05 -1.05", "N 1.05 -1.05 1.05", "N -1.05 1.05 1.05"]}, "Bader_charges_and_volumes_in_HSE06": "V +1.65 e and 7.3 Å³", "elastic_dipole_eV": {"HSE06": [27.5, 27.5, 27.5, 0.0, 0.0, 0.0], "DD-r²SCAN": [28.1, 28.1, 28.1, 0.0, 0.0, 0.0], "r²SCAN": [26.9, 26.9, 26.9, 0.0, 0.0, 0.0]}, "relaxation_volume_Å3": {"HSE06": 10.9, "DD-r²SCAN": 11.0, "r²SCAN": 11.0}, "slopes_of_the_formation_energy": {"meV_per_%_of_biaxial_strain": {"(0 0 1), (0 1 0), (1 0 0)": {"HSE06": -429, "DD-r²SCAN": -442, "r²SCAN": -424}}, "meV_per_%_of_strain_under_uniaxial_stress": {"[1 1 0], [1 -1 0], [1 0 -1], [0 1 1], [0 1 -1], [1 0 1]": {"HSE06": -217, "DD-r²SCAN": -223, "r²SCAN": -213}}}}, {"charge": -1, "net_spin_μB": 3, "structure_in_HSE06": {"point_group_within_0.04_Å": "3m", "in_words": "One V has 4 N at 1.84 to 1.86 Å and 9 B at 2.55 to 2.60 Å, and lies on a site of B, which in the perfect crystal has 4 neighbours at a mean 1.56 Å. The host's other largest moves are N by 0.36 Å. The largest moments, in μB, are 2.19 on V.", "nearest_atoms_Å": ["V 0.00 0.00 0.00", "N -1.07 -1.06 -1.06", "N 1.11 1.11 -1.00", "N 1.10 -1.01 1.11", "N -1.01 1.10 1.11", "B -1.81 -1.80 0.01", "B 0.00 -1.80 -1.80", "B -1.81 0.01 -1.80", "B -1.79 1.88 0.09", "B 0.08 -1.78 1.88", "B 1.87 0.08 -1.78", "B 1.87 -1.79 0.09", "B 0.08 1.88 -1.78", "B -1.79 0.08 1.88"]}, "Bader_charges_and_volumes_in_HSE06": "V +1.40 e and 7.9 Å³", "elastic_dipole_eV": {"HSE06": [30.8, 30.8, 30.8, 1.9, 1.9, 1.9], "DD-r²SCAN": [31.8, 31.8, 31.8, 2.4, 2.4, 2.4], "r²SCAN": [30.0, 30.0, 30.0, 1.9, 1.9, 1.9]}, "relaxation_volume_Å3": {"HSE06": 12.2, "DD-r²SCAN": 12.4, "r²SCAN": 12.3}, "relaxation_volume_with_the_Fermi_level_at_the_conduction_band_Å3": {"HSE06": 11.7, "DD-r²SCAN": 11.8, "r²SCAN": 11.8}, "slopes_of_the_formation_energy": {"meV_per_%_of_biaxial_strain": {"(0 0 1), (0 1 0), (1 0 0)": {"HSE06": -480, "DD-r²SCAN": -499, "r²SCAN": -473}}, "meV_per_%_of_strain_under_uniaxial_stress": {"[1 1 0], [0 1 1], [1 0 1]": {"HSE06": -261, "DD-r²SCAN": -275, "r²SCAN": -257}, "[1 -1 0], [1 0 -1], [0 1 -1]": {"HSE06": -223, "DD-r²SCAN": -229, "r²SCAN": -219}}}}], "levels": [{"transition": "(+1/0)", "above_the_valence_band_eV": {"HSE06": 1.92, "DD-r²SCAN": 2.16, "r²SCAN": 1.55}, "growth_of_its_distance_from_the_valence_band_meV_per_GPa": {"HSE06": 5, "DD-r²SCAN": 5, "r²SCAN": 4}, "growth_of_its_distance_from_the_conduction_band_meV_per_GPa": {"HSE06": -1, "DD-r²SCAN": -1, "r²SCAN": -1}}, {"transition": "(0/-1)", "above_the_valence_band_eV": {"HSE06": 5.51, "DD-r²SCAN": 5.94, "r²SCAN": 4.93}, "growth_of_its_distance_from_the_valence_band_meV_per_GPa": {"HSE06": 8, "DD-r²SCAN": 9, "r²SCAN": 8}, "growth_of_its_distance_from_the_conduction_band_meV_per_GPa": {"HSE06": -5, "DD-r²SCAN": -5, "r²SCAN": -5}}], "agreement_of_the_methods": "Each of the defect's volumes and slopes has 3 methods. Of the 17 that aren't close to zero, they agree on every sign, and their range is a median 3% of the largest size. They agree on the order of the charges' volumes.", "series_in_HSE06": {"hydrostatic_pressure": {"volume_change_%": [-1.5, 0.0, 1.5], "pressure_GPa": [6.24, 0.0, -5.89], "band_gap_eV": [5.824, 5.805, 5.784], "charge_+1": {"change_in_formation_energy_meV": [389, 0, -378], "the_same_at_the_conduction_band_meV": [409, 0, -399], "mean_distance_from_V_to_its_4_nearest_N_Å": [1.769, 1.776, 1.782]}, "charge_0": {"change_in_formation_energy_meV": [418, 0, -408], "mean_distance_from_V_to_its_4_nearest_N_Å": [1.81, 1.818, 1.826]}, "charge_-1": {"change_in_formation_energy_meV": [468, 0, -458], "mean_distance_from_V_to_its_4_nearest_N_Å": [1.849, 1.857, 1.866]}, "(+1/0)_above_the_valence_band_eV": [1.952, 1.923, 1.893], "(0/-1)_above_the_valence_band_eV": [5.555, 5.506, 5.456]}, "biaxial_strain_on_(0 0 1)_unless_another_is_named": {"strain_%": [-2.0, -1.0, 0.0, 1.0, 2.0], "stress_GPa": [-20.32, -9.8, 0.0, 9.12, 17.6], "volume_change_per_unit_strain": 1.56, "band_gap_eV": [5.566, 5.687, 5.805, 5.522, 5.257], "rise_of_the_valence_top_beyond_its_mean_slope_meV": [110, 52, 0, 95, 186], "what_spin–orbit_coupling_would_add_to_that_rise_meV": [-1, -1, 0, -8, -7], "charge_+1": {"plane": ["(0 0 1)", "(0 0 1)", null, "(0 1 0)", "(0 1 0)"], "change_in_formation_energy_meV": [809, 406, 0, -329, -668], "the_same_at_the_conduction_band_meV": [570, 288, 0, -612, -1215], "mean_distance_from_V_to_its_4_nearest_N_Å": [1.762, 1.769, 1.776, 1.783, 1.79]}, "charge_0": {"change_in_formation_energy_meV": [857, 429, 0, -429, -858], "mean_distance_from_V_to_its_4_nearest_N_Å": [1.802, 1.81, 1.818, 1.826, 1.834]}, "charge_-1": {"change_in_formation_energy_meV": [816, 411, 0, -603, -1199], "mean_distance_from_V_to_its_4_nearest_N_Å": [1.84, 1.849, 1.857, 1.867, 1.877]}, "(+1/0)_above_the_valence_band_eV": [1.971, 1.946, 1.923, 1.823, 1.732], "(0/-1)_above_the_valence_band_eV": [5.466, 5.488, 5.506, 5.332, 5.165]}, "uniaxial_stress_along_[1 1 0]_unless_another_is_named": {"strain_%": [-1.0, 0.0, 1.0], "stress_GPa": [-9.84, 0.0, 9.25], "volume_change_per_unit_strain": 0.79, "band_gap_eV": [5.718, 5.805, 5.655], "rise_of_the_valence_top_beyond_its_mean_slope_meV": [53, 0, 47], "what_spin–orbit_coupling_would_add_to_that_rise_meV": [-7, 0, -7], "charge_+1": {"direction": ["[1 1 0]", null, "[1 0 -1]"], "change_in_formation_energy_meV": [227, 0, -169], "the_same_at_the_conduction_band_meV": [141, 0, -319], "mean_distance_from_V_to_its_4_nearest_N_Å": [1.772, 1.776, 1.779]}, "charge_0": {"change_in_formation_energy_meV": [213, 0, -220], "mean_distance_from_V_to_its_4_nearest_N_Å": [1.814, 1.818, 1.822]}, "charge_-1": {"direction": ["[1 -1 0]", null, "[1 1 0]"], "change_in_formation_energy_meV": [151, 0, -350], "mean_distance_from_V_to_its_4_nearest_N_Å": [1.854, 1.857, 1.864]}, "(+1/0)_above_the_valence_band_eV": [1.908, 1.923, 1.872], "(0/-1)_above_the_valence_band_eV": [5.444, 5.506, 5.377]}}, "run_times": ["HSE06 relaxation and search for lower states of the perfect supercell, in the DFT code (256 atoms): 29 s on one H200.", "HSE06 relaxation and search for lower states, in the DFT code, 4 runs (256 atoms): 38 to 63 s each on one H100.", "HSE06 relaxations and searches for lower states under strain of the perfect supercell, in the DFT code (256 atoms): 44 s on one H100.", "HSE06 relaxations and searches for lower states under strain of the perfect supercell, in the DFT code, 5 runs (256 atoms): 42 to 103 s each on one H200.", "HSE06 relaxations and searches for lower states under strain, in the DFT code, 3 runs (256 atoms): 177 to 361 s each on one H100.", "DD-r²SCAN relaxation and search for lower states of the perfect supercell, in the DFT code (256 atoms): 29 s on one H200.", "DD-r²SCAN relaxation and search for lower states, in the DFT code, 3 runs (256 atoms): 49 to 80 s each on one H100.", "r²SCAN relaxation and search for lower states of the perfect supercell, in the DFT code (256 atoms): 100 s on 8 vCPUs (AMD EPYC).", "r²SCAN relaxation and search for lower states, in the DFT code, 3 runs (256 atoms): 240 to 1,496 s each on 8 vCPUs (AMD EPYC, Intel Xeon)."]}